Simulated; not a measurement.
{"formula": "EuPdAl4Si2", "space_group": "P4/mmm", "property": "Bader charges", "method": {"name": "r²SCAN, with Bader's analysis of the density", "program": "our DFT code", "known_error": "In our tests on over 100 crystals, our DFT code's and VASP's mean charges of an element differed by 0.01 e in the median, and by about 0.3 e at most, in perchlorates, where our DFT code's match a calculation with all the electrons."}, "notes": ["A Bader charge is not an oxidation state: in a salt it's usually smaller, and in an alloy it also counts how the atoms share the space.", "Our own script averages the atoms' charges, and gives any maximum of the density on a bond between two like atoms of a non-metal or metalloid to those atoms.", "Electrons between the atoms, as in an electride, count as an atom's unless the density has a maximum there.", "The remaining notes are on the crystal's structure and ground state.", "r²SCAN puts Eu's filled 4f levels too high, which narrows the gap of a compound of divalent Eu or closes it, and its volume can be 5% too small.", "r²SCAN can choose the wrong magnetic order in a metal."], "caution": "The crystal's structure or ground state is in some doubt; see the notes after the results.", "structure": {"cell": {"a": 4.248, "c": 8.041}, "sites": [["Eu", "1a", 0, 0, 0], ["Pd", "1b", 0, 0, 0.5], ["Al", "4i", 0, 0.5, 0.328], ["Si", "2h", 0.5, 0.5, 0.1448]], "relaxed_in": "r²SCAN", "starting_structure": "a guess, made by putting other elements into another crystal's structure, and relaxing or resizing it with learned potentials"}, "values": {"mean_charges_e": {"Eu": 1.27, "Pd": -3.95, "Al": 1.68, "Si": -2.03}, "mean_basin_volumes_Å3": {"Eu": 19.4, "Pd": 35.4, "Al": 8.6, "Si": 28.0}}, "ground_state": {"method": "r²SCAN", "program": "our DFT code", "energy_above_hull_meV_per_atom": 0, "magnetic_order": "ferromagnetic", "kind_of_order_is_decided_in_this_method": false}, "notes_on_the_results": {"notes": ["The remaining notes are on the crystal's structure and ground state.", "The magnetic order is undecided, since the lowest states are too close to rank with confidence."]}, "run_times": {"this_property": ["Our DFT code, r²SCAN single point with Bader charges (8 atoms, 576 k-points, spin-polarised): 75 s on 4 vCPUs (Intel Xeon)."]}}